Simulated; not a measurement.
{"formula": "SrS2O7", "space_group": "P-1", "property": "elastic stiffness", "method": {"name": "r²SCAN, from the stresses under strains of about 1% with the atoms relaxed, at 0 K", "program": "dft", "known_error": "In our tests of r²SCAN on semiconductors and insulators without moments, the bulk modulus was typically 6% from the measured one (167 crystals), and the shear modulus 4%, mostly too high (57)."}, "notes": ["The constants are the independent ones, in Voigt's notation, with x along a and y in the plane of a and b.", "The first three moduli are a polycrystal's, as Hill's means of Reuss's and Voigt's bounds, and they give the sound speeds and the Debye temperature. The hydrostatic bulk modulus is a single crystal's, in the limit of zero pressure. The minimum conductivity is Cahill's estimate of what vibrations alone would carry in the same solid fully disordered, at high temperature, and isn't the crystal's.", "An elastically stable crystal can still have unstable vibrations.", "The remaining notes are on the crystal's structure and ground state.", "The gap in r²SCAN is typically 20 to 30% too narrow, by our tests."], "caution": "Some of these results are doubtful; see the notes after them.", "structure": {"cell": {"a": 5.542, "b": 7.751, "c": 9.45, "alpha": 93.94, "beta": 97.18, "gamma": 109.27}, "sites": [["Sr", "1a", 0, 0, 0], ["Sr", "1h", 0.5, 0.5, 0.5], ["S", "2i", 0.0018, 0.6485, 0.2661], ["S", "2i", 0.3262, 0.7289, 0.8148], ["O", "2i", 0.0764, 0.7949, 0.1769], ["O", "2i", 0.1439, 0.3187, 0.6245], ["O", "2i", 0.122, 0.8065, 0.8165], ["O", "2i", 0.2072, 0.5814, 0.3176], ["O", "2i", 0.2034, 0.5169, 0.8519], ["O", "2i", 0.407, 0.7169, 0.6756], ["O", "2i", 0.4637, 0.1958, 0.0665]], "relaxed_in": "r²SCAN", "starting_structure": "a guess, made by putting other elements into another crystal's structure, and relaxing or resizing it with learned potentials"}, "values": {"bulk_modulus_GPa": 13.4, "shear_modulus_GPa": 6.6, "young_modulus_GPa": 17.0, "poisson_ratio": 0.29, "elastically_stable": true, "elastic_constants_GPa": {"C11": 32.7, "C12": 18.1, "C13": 20.3, "C22": 23.6, "C23": 20.0, "C33": 30.5, "C44": 12.9, "C55": 20.4, "C66": 8.3, "C14": -6.9, "C15": 1.0, "C16": -8.2, "C24": -8.4, "C25": 4.7, "C26": -6.1, "C34": -6.5, "C35": -0.9, "C36": -9.9, "C45": -11.7, "C46": -3.7, "C56": 6.6}, "density_g_per_cm3": 2.32, "hydrostatic_bulk_modulus_GPa": 4.2, "bulk_modulus_bounds_GPa": [4.2, 22.6], "shear_modulus_bounds_GPa": [3.0, 10.2], "universal_anisotropy_index": 16, "bulk_over_shear_modulus": 2.03, "young_moduli_along_x_y_z_GPa": [14.3, 7.3, 7.3], "linear_compressibilities_along_x_y_z_per_TPa": [57.3, 85.1, 104], "longitudinal_sound_speed_km_per_s": 3.1, "transverse_sound_speed_km_per_s": 1.69, "mean_sound_speed_km_per_s": 1.88, "debye_temperature_K": 210, "minimum_lattice_thermal_conductivity_W_per_m_K": 0.51}, "ground_state": {"method": "r²SCAN", "program": "dft", "energy_above_hull_meV_per_atom": 16, "magnetic_order": "none"}, "notes_on_the_results": {"notes": ["The crystal is so anisotropic that its polycrystal's moduli are only a rough guide."]}, "run_times": {"this_property": ["r²SCAN relaxation in a fixed cell for the elastic constants, 13 runs (20 atoms, 60 k-points): from 7 s (1 step) to 44 s (9 steps) on 16 vCPUs, summing to 7.4 min."]}}